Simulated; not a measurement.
{"property": "wetting of a surface by a metal: the energies of its first pseudomorphic layers", "metal": "Al", "substrate": "Mg(0001)", "series": ["Whole layers on Mg(0001), by the metal", "Whole layers of Al, by the substrate"], "slab": "The slab was cut from the bulk crystal, and its lowest 2 atoms are held. Its cell has 8 atoms.", "method": "Plane-wave PAW DFT, with a dipole correction, a 15×15 k-mesh and 0.15 eV of Gaussian smearing, from which the energies are extrapolated to none. r²SCAN+rVV10 (cutoff 450 eV) chose the structures. PBEsol (420 eV), rev-vdW-DF2 (420 eV) and RPBE (420 eV) relaxed those again wherever they give a value, with no wider search. Each of these has its own lattice constant, with r²SCAN+rVV10's c/a. In the DFT code each final energy had a search for lower electronic states with collinear spins, which doesn't try every magnetic order. There is no spin–orbit, zero-point or thermal term, and no vibrations were calculated. The free atom is in each method's lowest state, which needn't be the real atom's.", "search": "Each layer has one atom in the face's smallest cell. It was relaxed from each deep hollow of the best stack so far. Each method then relaxed the best again from a shifted start with no symmetry, while the other places may be saddles. The buried layer began as the first, with its atom and the substrate's top one swapped. The face's smallest cell allows nothing with a longer period, such as a slightly denser or looser layer, a dislocation, a ripple, or an alloy or antiferromagnetic order within a layer, any of which could lie lower. The clean face is unreconstructed too, which favours wetting where the real one reconstructs.", "definitions": "A layer's energy is the best stack's with it less the best without it, for each atom, over the unstrained bulk metal. If the first is negative, a whole layer is lower than large islands on this bare surface, so the metal wets it in equilibrium. If it's positive, this pseudomorphic layer alone doesn't wet.", "known_errors": "This method missed our own mark against measurements. In r²SCAN+rVV10 the first layer's sign gave the observed growth in 29 of 35 pairs, and wrongly said 'wets' in 1 and 'does not wet' in 5, while guessing that metals alone are wetted gets 29. Most of the latter misses are cobalt's. Real growth needn't be in equilibrium, and no nitride or carbide was among those pairs. On twelve of their own faces, metals' layers, which should be zero, were within 0.04 eV of it (about 1% of their cohesive energies). The smallest cell can hold a layer that isn't stable. Growing a stack layer by layer can miss a lower one. ", "layers'_energies_over_the_bulk_metal_eV": {"layer 1": {"r²SCAN+rVV10": 0.46, "PBEsol": 0.42, "rev-vdW-DF2": 0.36, "RPBE": 0.38}, "layer 2": {"r²SCAN+rVV10": 0.17, "PBEsol": 0.12, "rev-vdW-DF2": 0.09, "RPBE": 0.12}, "layer 3": {"r²SCAN+rVV10": 0.14, "PBEsol": 0.1, "rev-vdW-DF2": 0.08, "RPBE": 0.1}}, "agreement_on_the_sign": {"layer 1": "all 4 methods agree", "layer 2": "all 4 methods agree", "layer 3": "all 4 methods agree"}, "first_layer's_change_of_the_surface_energy_J_per_m2": {"r²SCAN+rVV10": 0.85, "PBEsol": 0.77, "rev-vdW-DF2": 0.65, "RPBE": 0.67}, "first_layer's_binding_against_free_atoms_eV": {"r²SCAN+rVV10": 3.28, "PBEsol": 3.39, "rev-vdW-DF2": 2.99, "RPBE": 2.78}, "first_layer_buried_under_the_substrate's_top_layer_over_lying_on_it_eV": {"r²SCAN+rVV10": -0.25, "PBEsol": -0.25, "rev-vdW-DF2": -0.24, "RPBE": -0.22}, "free_atom's_unpaired_electrons": {"r²SCAN+rVV10": 1.0, "PBEsol": 1.0, "rev-vdW-DF2": 1.0, "RPBE": 1.0}, "bulk_metal_cohesive_energy_eV": {"r²SCAN+rVV10": 3.74, "PBEsol": 3.81, "rev-vdW-DF2": 3.35, "RPBE": 3.16}, "in_r²SCAN+rVV10": {"surface_cell_ang": [[3.177, 0.0], [1.588, 2.751]], "bulk_metal": "fcc, with a = 3.990 Å", "principal_strains_of_the_layers_percent": {"against its own fcc (111)": [12.6, 12.6]}, "clean_slab": {"work_function_eV": 3.81}, "with 1 layer": {"neighbours_beneath_from_the_first_layer_up": ["3 Mg at 2.98 Å, and straight above Mg at a depth of 4.92 Å"], "top_layer's_other_places_over_this_one_eV": {"3 Mg at 2.99 Å": 0.01}, "Hirshfeld_moments_from_the_first_layer_up_muB": [0.0], "work_function_eV": 4.3, "atoms_ang": ["Mg 0.000 0.000 2.000", "Mg 3.177 1.834 4.570", "Mg 0.000 0.000 7.132", "Mg 3.177 1.834 9.687", "Mg 0.000 0.000 12.247", "Mg 3.177 1.834 14.797", "Mg 0.000 0.000 17.355", "Mg 3.177 1.834 19.927", "Al 4.765 2.751 22.276"]}, "with 2 layers": {"neighbours_beneath_from_the_first_layer_up": ["3 Mg at 2.97 Å, and straight above Mg at a depth of 4.89 Å", "3 Al at 2.86 Å"], "top_layer's_other_places_over_this_one_eV": {"3 Al at 2.85 Å, and straight above Mg at a depth of 4.51 Å": 0.01}, "Hirshfeld_moments_from_the_first_layer_up_muB": [0.0, 0.0], "work_function_eV": 4.41, "atoms_ang": ["Mg 0.000 0.000 2.000", "Mg 3.177 1.834 4.570", "Mg 0.000 0.000 7.135", "Mg 3.177 1.835 9.698", "Mg 0.000 0.000 12.259", "Mg 3.177 1.835 14.815", "Mg 0.000 0.001 17.371", "Mg 3.177 1.836 19.928", "Al 4.765 2.753 22.265", "Al 6.354 3.670 24.463"]}, "with 3 layers": {"neighbours_beneath_from_the_first_layer_up": ["3 Mg at 2.95 Å, and straight above Mg at a depth of 4.89 Å", "3 Al at 2.79 Å", "3 Al at 2.81 Å, and straight above Mg at a depth of 6.55 Å"], "top_layer's_other_places_over_this_one_eV": {"3 Al at 2.81 Å, and straight above Al at a depth of 4.22 Å": 0.06}, "Hirshfeld_moments_from_the_first_layer_up_muB": [0.0, 0.0, 0.0], "work_function_eV": 4.44, "atoms_ang": ["Mg 0.000 0.000 2.000", "Mg 3.177 1.834 4.570", "Mg 0.000 0.000 7.141", "Mg 3.177 1.835 9.708", "Mg 0.000 0.002 12.278", "Mg 3.177 1.837 14.846", "Mg 0.000 0.003 17.410", "Mg 3.177 1.837 19.981", "Al 4.765 2.754 22.297", "Al 6.354 3.671 24.397", "Al 7.942 4.588 26.529"]}, "with the buried layer": {"top_atoms_ang": ["Mg 3.177 1.832 14.786", "Mg 0.000 -0.002 17.344", "Al 3.177 1.832 19.666", "Mg 6.354 3.666 22.019"]}}, "run_times": ["r²SCAN+rVV10 relaxation of a bulk metal in the DFT code, 2 runs (1 to 2 atoms): 7 to 15 s each on 8 vCPUs (AMD EPYC).", "r²SCAN+rVV10 relaxation of a clean slab (8 atoms): 35 s on 16 vCPUs (AMD EPYC).", "r²SCAN+rVV10 relaxation of whole layers, with the search for lower states, in the DFT code, 8 runs (9 to 11 atoms): 46 to 107 s each on 8 vCPUs (AMD EPYC).", "r²SCAN+rVV10 relaxation of whole layers from a shifted start, with no symmetry, in the DFT code, 4 runs (9 to 11 atoms): 25 to 49 s each on 8 vCPUs (AMD EPYC, Intel Xeon).", "PBEsol relaxation of a bulk metal in the DFT code, 2 runs (1 to 2 atoms): 5 to 7 s each on 8 vCPUs (AMD EPYC).", "PBEsol relaxation of a clean slab (8 atoms): 5 s on 16 vCPUs (AMD EPYC).", "PBEsol relaxation of whole layers, with the search for lower states, in the DFT code, 4 runs (9 to 11 atoms): 35 to 46 s each on 8 vCPUs (AMD EPYC).", "PBEsol relaxation of whole layers from a shifted start, with no symmetry, in the DFT code, 4 runs (9 to 11 atoms): 20 to 30 s each on 8 vCPUs (AMD EPYC, Intel Xeon).", "rev-vdW-DF2 relaxation of a bulk metal in the DFT code, 2 runs (1 to 2 atoms): 6 to 13 s each on 8 vCPUs (AMD EPYC).", "rev-vdW-DF2 relaxation of a clean slab (8 atoms): 8 s on 16 vCPUs (AMD EPYC).", "rev-vdW-DF2 relaxation of whole layers, with the search for lower states, in the DFT code, 4 runs (9 to 11 atoms): 50 to 69 s each on 8 vCPUs (AMD EPYC).", "rev-vdW-DF2 relaxation of whole layers from a shifted start, with no symmetry, in the DFT code, 4 runs (9 to 11 atoms): 24 to 33 s each on 8 vCPUs (AMD EPYC).", "RPBE relaxation of a bulk metal in the DFT code, 2 runs (1 to 2 atoms): 6 to 7 s each on 8 vCPUs (AMD EPYC).", "RPBE relaxation of a clean slab (8 atoms): 5 s on 16 vCPUs (AMD EPYC).", "RPBE relaxation of whole layers, with the search for lower states, in the DFT code, 4 runs (9 to 11 atoms): 43 to 55 s each on 8 vCPUs (AMD EPYC).", "RPBE relaxation of whole layers from a shifted start, with no symmetry, in the DFT code, 4 runs (9 to 11 atoms): 18 to 33 s each on 8 vCPUs (AMD EPYC).", "r²SCAN+rVV10 single point of a clean slab, with the search for lower states, in the DFT code (8 atoms): 29 s on 16 vCPUs (AMD EPYC).", "r²SCAN+rVV10 states of a free atom in the DFT code (1 atoms): 222 s on 8 vCPUs (AMD EPYC).", "PBEsol single point of a clean slab, with the search for lower states, in the DFT code (8 atoms): 26 s on 16 vCPUs (AMD EPYC).", "PBEsol states of a free atom in the DFT code (1 atoms): 65 s on 8 vCPUs (AMD EPYC).", "rev-vdW-DF2 single point of a clean slab, with the search for lower states, in the DFT code (8 atoms): 26 s on 16 vCPUs (AMD EPYC).", "rev-vdW-DF2 states of a free atom in the DFT code (1 atoms): 147 s on 8 vCPUs (AMD EPYC).", "RPBE single point of a clean slab, with the search for lower states, in the DFT code (8 atoms): 23 s on 16 vCPUs (AMD EPYC).", "RPBE states of a free atom in the DFT code (1 atoms): 41 s on 8 vCPUs (AMD EPYC)."]}